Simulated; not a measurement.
{"formula": "Cs2CeP2S7", "space_group": "C2", "property": "orbital make-up of the electronic states", "method": {"name": "r²SCAN+rVV10, with Löwdin's projections of the states", "program": "our DFT code", "known_error": "In our tests on 61 crystals, our DFT code and VASP agreed within 0.05 eV on a centre and 1 point on a share nine times in ten, but another choice of orbitals often changes a share by 10 to 60% of itself, and typically moves a centre by 0.1 eV, or by 0.3 for an early metal's d and 0.7 for a metal's p."}, "notes": ["Our DFT code projects the states on free atoms' orbitals, made orthogonal by Löwdin's method, and our own script averages over energy, so counts and shares are approximate.", "A shell's centre is the mean energy of the middle 80% of its filled states, over all its element's atoms, and its marks are the means around their 10% and 90% points. Its count includes its share of the bonds, so a formally empty shell has one too.", "Energies are from the valence-band top, and states are counted down to −12 eV, or −17 for Cs 5p, Ce 5d, P 3p and S 3p. A shell may have gaps between its marks, so its centre is a mean and needn't be a level. Weight in a distant band can pull a mark far out, and the centre too.", "The shares of the highest filled and the lowest empty state are means over any states that are degenerate with them. Those within 0.3 eV can differ, since a flatter band nearby can outweigh that state.", "The rest of the states lies in shells that aren't named, such as most elements' outer s, or in no orbital, as between the atoms. Most metals' empty p shells aren't projected on, so their neighbours' counts and shares take in part of that weight.", "The empty d shell of Cs isn't projected on, so the other atoms' shares take in part of that weight.", "The d shell of Ce is wide enough to take in part of the neighbours' states, so its weight in the filled states can be too high.", "These states are calculated without spin–orbit coupling, which would split Ce 4f and Cs 5p.", "The remaining notes are on the crystal's structure and ground state.", "r²SCAN leaves the 4f electron of trivalent Ce at the Fermi level, which can make an insulator a metal. A partly filled 4f shell has several states in r²SCAN, and a calculation can end in one that is up to 0.1 eV per atom above the lowest.", "r²SCAN+rVV10 can choose the wrong magnetic order, or give one to a crystal that really has none."], "caution": "The crystal's structure or ground state is in some doubt; see the notes after the results.", "values": {"filled_shells": {"Cs 5p": {"electrons_per_atom": 6.0, "centre_eV": -8.56, "lower_mark_eV": -8.9, "upper_mark_eV": -8.1}, "Ce 5d": {"electrons_per_atom": 1.7, "centre_eV": null, "lower_mark_eV": null, "upper_mark_eV": -2.0}, "Ce 4f": {"electrons_per_atom": 1.2, "centre_eV": -0.23, "lower_mark_eV": -2.2, "upper_mark_eV": 0.0}, "P 3p": {"electrons_per_atom": 2.8, "centre_eV": null, "lower_mark_eV": null, "upper_mark_eV": -4.6}, "S 3p": {"electrons_per_atom": 4.7, "centre_eV": -3.12, "lower_mark_eV": -6.6, "upper_mark_eV": -1.6}}, "shares_within_0.3_eV_of_the_valence_band_top_percent": {"Ce 4f": 97, "S 3p": 1, "the rest": 1}, "shares_within_0.3_eV_of_the_conduction_band_bottom_percent": {"Ce 4f": 95, "S 3p": 2, "Ce 5d": 1, "the rest": 1}, "shares_of_the_highest_filled_state_percent": {"Ce 4f": 96, "S 3p": 2, "Ce 5d": 1}, "shares_of_the_lowest_empty_state_percent": {"Ce 4f": 87, "S 3p": 5, "Ce 5d": 3, "P 3p": 1, "the rest": 5}, "other_spins_edge_below_the_valence_band_top_eV": 1.09, "other_spins_edge_above_the_conduction_band_bottom_eV": 0.5, "top_and_bottom_have_opposite_spins": false}, "structure": {"cell": {"a": 22.886, "b": 6.891, "c": 9.151, "beta": 101.02}, "sites": [["Cs", "4c", 0.0252, -0.0027, 0.2498], ["Cs", "4c", 0.1979, 1, 0.8659], ["Ce", "4c", 0.1567, 0.515, 0.4513], ["P", "4c", 0.0303, 0.4969, 0.6102], ["P", "4c", 0.2028, 0.9749, 0.2831], ["S", "4c", 0.023, 0.4968, 0.2393], ["S", "4c", 0.0803, 0.7407, 0.6051], ["S", "4c", 0.0818, 0.2585, 0.6006], ["S", "4c", 0.1576, 0.224, 0.2141], ["S", "4c", 0.1574, 0.7423, 0.1785], ["S", "4c", 0.214, 0.4925, 0.7636], ["S", "4c", 0.2123, 0.9237, 0.508]], "relaxed_in": "r²SCAN+rVV10", "starting_structure": "a guess, made by putting other elements into another crystal's structure, and relaxing or resizing it with learned potentials"}, "ground_state": {"method": "r²SCAN+rVV10", "program": "our DFT code", "energy_above_hull_meV_per_atom": 3, "magnetic_order": "ferromagnetic", "kind_of_order_is_decided_in_this_method": false}, "notes_on_the_results": {"notes": ["Part of Ce 5d lies far down, among the s bands, which pull its lower mark down to −12.5 eV, and can pull its centre too, which comes out at −4.26 eV, so neither is given as a value.", "Part of P 3p lies far down, among the s bands, which pull its lower mark down to −13.7 eV, and can pull its centre too, which comes out at −8.31 eV, so neither is given as a value.", "The highest energy at which Cs 5p holds most of the states is −8.25 eV, and the next band begins 0.10 eV above that.", "The remaining notes are on the crystal's structure and ground state.", "The magnetic order is undecided, since the lowest states are too close to rank with confidence.", "Beside the open 4f shell of trivalent Ce, the gap in r²SCAN+rVV10 usually opens at the 4f levels, and one of this size was typically a third of HSE06's in our tests."]}, "run_times": {"this_property": ["Our DFT code, r²SCAN+rVV10 single point with density of states (24 atoms, 100 k-points, 567-point k-mesh for the density of states, spin-polarised): 35 min on 16 vCPUs (Intel Xeon)."]}}